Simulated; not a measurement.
{"formula": "CmBrCl2", "space_group": "Pm", "property": "magnetic ground state among collinear orders", "method": {"name": "r²SCAN+rVV10", "program": "dft", "known_error": "On compounds of Ce, Yb and the actinides in our tests, it told rightly whether a magnet has a net moment or is an antiferromagnet in 29 of 41, and gave moments to 30 of 43 that have no magnetic order."}, "notes": ["The moments are spins alone, and a site's is that within a sphere whose radius is about 0.4 of its atom's shortest bond.", "A label such as Cm1 counts that element's sites, in the structure's order.", "The values with spin–orbit coupling rest on a further run, with no atom moved and the spins started along c. All the others leave it out.", "Nearly all the compounds of Cm from which the hull is built are copies of like elements' compounds, so a missing competing phase is likelier than usual.", "The gap of a halide in r²SCAN+rVV10 is typically 25 to 35% too narrow, by our tests.", "With spin–orbit coupling a gap in r²SCAN+rVV10 is usually too narrow, so it needn't be nearer the real one than the gap without."], "caution": "Some of these results are doubtful; see the notes after them.", "values": {"magnetic_order": "antiferromagnetic", "kind_of_order_is_decided_in_this_method": true, "net_moment_μB_per_formula_unit": 0.0, "site_moments_μB": {"Cm1": [6.76, -6.76], "Cm2": [6.77, -6.77]}, "with_spin_orbit": {"sizes_of_spin_moments_μB": {"Cm": 6.6}}, "without_it_on_the_same_k_points": {"sizes_of_spin_moments_μB": {"Cm": 6.77}}, "list_of_orders": [{"order": "the ground state's order (spins opposed in all of the Cm1–Cm1 pairs at 4.22 Å, half of the Cm1–Cm2 pairs at 4.77 Å, half at 4.86 Å, half at 4.89 Å and all of the Cm1–Cm1 pairs at 7.43 Å)", "energy_meV_per_magnetic_atom": -0.9}, {"order": "spins opposed in all of the Cm1–Cm1 pairs at 4.22 Å, half of the Cm1–Cm2 pairs at 4.77 Å, half at 4.86 Å, half at 4.89 Å and none of the Cm1–Cm1 pairs at 7.43 Å", "energy_meV_per_magnetic_atom": -0.9}, {"order": "parallel spins", "energy_meV_per_magnetic_atom": 0}]}, "structure": {"cell": {"a": 7.43, "b": 4.221, "c": 7.545, "beta": 118.51}, "sites": [["Cm", "1a", 0, 0, 0], ["Cm", "1b", 0.3299, 0.5, 0.6658], ["Br", "1a", 0.0256, 0, 0.4136], ["Br", "1a", 0.582, 0, 0.6098], ["Cl", "1a", 0.3634, 0, 0.937], ["Cl", "1b", 0.2637, 0.5, 0.2379], ["Cl", "1b", 0.7431, 0.5, 0.0146], ["Cl", "1b", 0.982, 0.5, 0.7386]], "relaxed_in": "r²SCAN+rVV10", "starting_structure": "a guess, made by putting other elements into another crystal's structure, with its cell estimated from like compounds, by learned potentials and a fit to DFT's volumes"}, "ground_state": {"method": "r²SCAN+rVV10", "program": "dft", "energy_above_hull_meV_per_atom": 7}, "notes_on_the_results": {"notes": ["By their coarse meshes of k-points, the list's energies can be several meV off.", "Another structure of this formula, one built by analogy with a form of NdBrCl₂, in space group P2_1/m, lies 6 meV per atom below the crystal.", "Spins are opposed in all of the Cm1–Cm1 pairs at 4.22 Å and in all of the Cm2–Cm2 pairs at 4.22 Å. The spins form (1 1 −2) layers 1.4 Å apart, two up and two down.", "This is the lowest state found from 11 collinear starts. The list's distances and energies, per Cm, are from rougher runs with fewer k-points, on the structure relaxed from parallel spins. With the full k-points, and relaxed only where that promised a gain, this state lies 0.9 meV per Cm below parallel spins. Relaxing this order promised next to no gain, so its structure is the one to which the parallel start relaxed. The list leaves out further states, from +0.9 up."]}}